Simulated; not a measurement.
{"series": "Thermal ALD from Ni(PF3)4 and SiH3N(CH3)2", "what_changes": "the film or its face", "about": "These values are gathered from the members' own records, and the series may have further members that aren't given here. A pair of members is compared in the methods that have both. The methods disagree on it if two put it in opposite orders, each by more than any stated margin, and it's otherwise too close to tell if one is within that margin. Signs are counted likewise. A percentage is null where the mean size is within the margin. Agreement between methods doesn't show that they're right.", "quantities": [{"quantity": "the width of the film's window of self-limited growth up to 400 °C, in K (25 for each temperature in it)", "methods_and_checks": ["Our own mean-field simulations of thermal ALD on one face of the film, every 25 °C from 50 to 650 °C, with rate constants from plane-wave DFT: rev-vdW-DF2's structures and vibrations, and each functional's single points. Doses are 10 Pa of the precursor for 2 s and 100 Pa of each co-reactant for 10 s. optB88-vdW is close kin to rev-vdW-DF2, and RPBE has no dispersion, which can give a molecule a false barrier to landing. The model has only the film's own surface and buries free carbon only where a quantity says so, so it can miss the decomposition that ends a real window. It assumes that by-products never return, so that an uphill cycle can run, that a dose of Si or B limits itself, and that just one layer of a compound film can react in a cycle, and mixes freely. It also assumes that H and a co-reactant's own species don't crowd the precursor's, though in DFT's layers they do. Many windows rest on that, so a note gives rev-vdW-DF2's value with shared crowding where it differs. Each cycle has its own list of steps, whose choice can change a carbon-bearing precursor's growth hundreds of times, and decide whether there is any. A full layer can jam, since a step's products need their whole size in it, which can give a false lack of growth. Growth can be very sensitive to those sizes: making one residue 7% smaller cut one cycle's a hundredfold, and giving fragments that differ only in H their own sizes, in place of one, moved some onsets by over 200 K, in several functionals alike. Growth counts as the film's where it's near its composition, the precursor doesn't go on depositing with its residues, and no one foreign solid stays favoured, with over one atom a nm² of its foreign elements on the face, through all the doses (in unlimited growth, the precursor's) of the last cycle, or of most of the last ones where they swing. One usually is after some dose, so a real film may be impure. Growth doesn't count as self-limited where a longer dose of the precursor, or of a co-reactant with Al or Zn, was found to raise the deposit steeply, to several layers. All four functionals put every checked deposition from a halide, a carbonyl or RuO4 too far uphill, by about half of its enthalpy's mean size, so a lack of growth, or etching, may be false even where they agree. This model missed our pass mark against published processes (70% of each outcome right, and temperatures within 50 K, better than guessing their median and 75% in order). So did an earlier version, whose cases guided its changes. It ran at its own doses, on flat faces, and is fitted to no case, but wasn't built blind to any. Growth counted, self-limited or not, at any temperature that the paper tried, unless one foreign solid stayed favoured. The figures are rev-vdW-DF2's. Its new cases are too few for a pass. Of 6 processes that grew the metal, it grew it in 3, but all of those are just old cases with one more dose. In 6 that grew an oxide or a nitride, it grew no metal, but nothing else either. For 7 precursors, its temperatures of decomposition were a mean 219 K from the published ones (42% of the absolute temperature; +162 K with its sign), or 120 K (23%; +40 K) if their carbon can become graphite, against 85 K for guessing their median. Many of the published ones are only upper bounds, and one is disputed. On the old cases, which are no test of the changes, it grew the metal in 19 of the 24 that did (RPBE in 4, and rev-vdW-DF2 in 2 if every adsorbate crowds every other), and wrongly in 3 of the 11 that didn't. It was off by 78 K (16%; +58 K) in 18 lowest reported temperatures of growth, against 47 K for guessing, and by 267 K (50%; +255 K) in 8 of decomposition, or 126 K (24%; +37 K) with graphite, against 86 K. Temperatures outside 50 to 650 °C count as those ends, and without graphite 9 of the 15 precursors didn't decompose below 650 °C. Most of the processes that grew the metal burn the ligands of Ru, Rh or Ir, and none confirms the model's growth from a chloride, or of a silicide or an aluminide. The model also missed our pass mark on published processes for Co, Cu, Ni, Pt, W and four nitrides, with no silicide or aluminide among them. They were listed beforehand, but the model was then changed after runs on closely related cycles, and a few weren't calculated. In rev-vdW-DF2 it grew the metal in 13 of 15 that did (7 if every adsorbate crowds every other, and 4 in RPBE), though two of those were only a Cu precursor's own decomposition. The count stayed at 13 until more of nitrogen's steps were added, which made it 14, but that came after these results had been seen, so the gain is no test. It grew the metal in just 2 of 12 more that had been set aside as poorer tests. It grew a conducting nitride in 2 of 10 that did, and only from 450 °C. Of 28 that gave an oxide, another nitride or nothing, it wrongly grew the conductor in 11 (4 with that crowding), and nothing in 14. With O₂ or O₃ as the only co-reactant, all 12 processes of Co, Cu, Ni and W really gave oxides, but it gave the metal in 7. It was off by a mean 122 K (23% of the absolute temperature; +89 K with its sign) in 11 lowest reported temperatures of growth, most of all on the nitrides, against 79 K for guessing their median. In 11 temperatures of decomposition, many only bounds and none on Cu or Ni, it was off by 264 K (51%; +264 K), or 135 K (26%; +84 K) with graphite, against 66 K. Those figures count as 650 °C the 2 that didn't grow below that, and the 7 that didn't decompose (1 with graphite)."], "members": [{"member": "NiSi(010)", "rev-vdW-DF2": 0.0, "r²SCAN+rVV10": 0.0, "optB88-vdW": 0.0, "RPBE": 0.0}, {"member": "NiSi(111)", "rev-vdW-DF2": 0.0, "r²SCAN+rVV10": 0.0, "optB88-vdW": 0.0, "RPBE": 0.0}, {"member": "NiSi₂(111)", "rev-vdW-DF2": 0.0, "r²SCAN+rVV10": 0.0, "optB88-vdW": 0.0, "RPBE": 0.0}, {"member": "δ-Ni₂Si(100)", "note": "Any metal from the precursor by itself grows at this compound face's rates, though it would soon cover the face, so such growth may be false. At 150 and 225 to 250 °C in optB88-vdW the cycles don't settle, but swing, and their mean is given. Such swings need the model's uniform layer, and may not be real. Near or below the simulated amounts of Si*, DFT's layers rebuild the face or react, so their saturation is unsure, and a real face may go on reacting.", "rev-vdW-DF2": 0.0, "r²SCAN+rVV10": 0.0, "optB88-vdW": 0.0, "RPBE": 0.0}], "agreement": {"margin": 25.0, "all methods but RPBE": {"on_each_member's_sign": {"agree": 0, "disagree": 0, "too_close_to_tell": 4}, "on_each_pair's_order": {"agree": 0, "disagree": 0, "too_close_to_tell": 6}}, "all methods": {"on_each_member's_sign": {"agree": 0, "disagree": 0, "too_close_to_tell": 4}, "on_each_pair's_order": {"agree": 0, "disagree": 0, "too_close_to_tell": 6}}, "r²SCAN+rVV10 against rev-vdW-DF2": {"on_each_member's_sign": {"agree": 0, "disagree": 0, "too_close_to_tell": 4}, "on_each_pair's_order": {"agree": 0, "disagree": 0, "too_close_to_tell": 6}, "mean_difference": 0.0, "mean_absolute_difference_as_percent_of_the_mean_size": null, "mean_absolute_difference_in_changes_between_members_as_percent_of_their_mean_size": null}, "optB88-vdW against rev-vdW-DF2": {"on_each_member's_sign": {"agree": 0, "disagree": 0, "too_close_to_tell": 4}, "on_each_pair's_order": {"agree": 0, "disagree": 0, "too_close_to_tell": 6}, "mean_difference": 0.0, "mean_absolute_difference_as_percent_of_the_mean_size": null, "mean_absolute_difference_in_changes_between_members_as_percent_of_their_mean_size": null}, "RPBE against rev-vdW-DF2": {"on_each_member's_sign": {"agree": 0, "disagree": 0, "too_close_to_tell": 4}, "on_each_pair's_order": {"agree": 0, "disagree": 0, "too_close_to_tell": 6}, "mean_difference": 0.0, "mean_absolute_difference_as_percent_of_the_mean_size": null, "mean_absolute_difference_in_changes_between_members_as_percent_of_their_mean_size": null}}}]}